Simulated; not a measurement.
{"material": "amorphous As₃₆Si₈Se₅₆", "family": "chalcogenide glasses", "design": {"Ge": 0, "As": 36, "Sb": 0, "Si": 8, "Ga": 0, "chalcogens": {"Se": 100}}, "nominal_atomic_percent": {"As": 36, "Si": 8, "Se": 56.0}, "method": "One small cell of this glass, which a learned potential quenched from the melt. r²SCAN-D3 in the DFT code relaxed the atoms without spin, in a cell whose volume the potential had set, and HSE06 was run on the result. A gap lies between a cell's highest filled and lowest empty levels at Γ. The gap without tail states leaves about four orbitals per hundred atoms out of each band. The formation energy is from the elements' crystals, with no correction. The quench is many orders of magnitude faster than any real melt's, and the glass has no hydrogen or pores, so a deposited film may be denser or lighter. This composition may crystallise or unmix when it is really melted. In tests r²SCAN-D3 lowered the potential's resting cells by 20 to 75 meV/atom, so the potential's structures are approximate.", "check_against_measurements": "None of these values has been checked against measurements.", "atoms_in_the_cell": {"As": 28, "Se": 44, "Si": 6}, "shows_crystalline_order": false, "formation_energy_ev_per_atom": -0.108, "r2scan_gap_ev": 0.994, "r2scan_gap_without_tail_states_ev": 1.778, "hse06_gap_ev": 1.412, "hse06_gap_without_tail_states_ev": 2.291, "relaxation": {"converged": true, "steps": 14, "energy_change_ev": -1.406, "largest_force_left_ev_per_angstrom": 0.046}, "structure_from_the_learned_potential": {"cubic_cell_side_angstrom": 13.414, "positions_angstrom": {"As": [[3.271, 8.223, 5.222], [2.649, 0.721, 5.536], [9.477, 6.152, 1.69], [9.232, 4.853, 4.974], [3.901, 6.253, 6.603], [3.783, 9.698, 7.164], [7.862, 2.369, 10.273], [13.294, 10.161, 2.36], [6.111, 9.868, 6.255], [4.611, 2.6, 3.206], [2.214, 9.187, 2.206], [0.799, 9.339, 12.342], [2.428, 3.639, 0.537], [12.28, 11.937, 5.365], [5.67, 4.781, 3.853], [5.811, 12.254, 5.379], [1.915, 3.479, 7.85], [6.963, 12.238, 10.349], [10.79, 4.107, 2.336], [7.455, 7.815, 11.76], [1.437, 12.31, 11.112], [6.2, 4.844, 0.068], [9.786, 11.123, 6.177], [6.428, 9.806, 12.983], [7.493, 13.142, 12.591], [0.272, 4.621, 10.647], [12.987, 3.168, 8.705], [12.99, 1.777, 1.538]], "Se": [[2.581, 4.314, 10.011], [3.537, 12.047, 4.666], [12.848, 8.649, 4.232], [1.463, 10.099, 10.147], [1.413, 1.499, 13.398], [0.56, 12.162, 3.462], [13.403, 11.547, 12.908], [10.772, 8.846, 11.16], [9.298, 2.127, 8.321], [9.301, 0.946, 11.604], [12.61, 0.699, 6.376], [7.708, 3.559, 3.553], [0.222, 10.828, 7.053], [1.497, 6.944, 1.67], [4.603, 2.117, 5.6], [5.336, 6.161, 1.882], [5.133, 11.008, 11.3], [1.61, 5.494, 6.545], [2.703, 0.121, 7.914], [2.372, 3.403, 2.967], [11.345, 0.003, 0.982], [0.167, 6.872, 9.801], [8.974, 13.323, 5.655], [7.41, 8.72, 9.484], [5.453, 6.439, 11.771], [12.575, 5.016, 3.674], [9.879, 10.645, 3.437], [2.946, 9.696, 13.394], [6.531, 12.183, 3.063], [11.955, 3.586, 0.309], [12.989, 13.289, 9.922], [4.052, 7.725, 8.524], [9.43, 0.873, 2.101], [8.076, 5.326, 7.058], [11.836, 4.596, 7.158], [9.862, 11.576, 8.702], [5.993, 0.91, 9.651], [10.705, 8.09, 7.731], [4.667, 2.91, 13.361], [5.479, 8.579, 4.339], [10.078, 5.279, 10.324], [9.049, 7.007, 3.899], [8.529, 11.011, 13.044], [11.323, 7.52, 0.989]], "Si": [[11.324, 7.141, 9.729], [9.804, 4.351, 8.228], [9.603, 9.393, 9.255], [12.845, 7.009, 2.637], [0.487, 12.948, 7.859], [8.749, 12.571, 3.491]]}}, "structure_relaxed_by_dft": {"cubic_cell_side_angstrom": 13.414, "positions_angstrom": {"As": [[3.61, 8.621, 5.416], [2.582, 0.615, 5.493], [9.629, 6.003, 1.829], [9.139, 4.76, 5.073], [3.974, 6.533, 6.763], [4.333, 9.973, 7.386], [7.684, 2.405, 10.11], [13.152, 10.213, 2.38], [6.582, 10.182, 5.992], [4.452, 2.524, 3.036], [2.164, 9.443, 2.424], [1.163, 9.315, 12.553], [2.09, 3.618, 0.519], [12.324, 11.621, 5.652], [5.505, 4.696, 3.707], [5.898, 12.522, 5.297], [1.978, 3.828, 7.628], [6.901, 12.229, 10.105], [10.953, 4.038, 2.646], [7.501, 7.751, 11.701], [1.401, 12.264, 11.3], [6.01, 4.804, 13.259], [9.304, 10.635, 5.818], [6.526, 9.807, 12.841], [7.312, 13.092, 12.361], [0.173, 4.285, 10.637], [13.112, 3.153, 8.425], [12.766, 1.622, 1.562]], "Se": [[2.48, 3.963, 10.015], [3.611, 11.954, 4.767], [12.836, 8.688, 4.285], [1.634, 10.04, 10.321], [1.284, 1.33, 0.115], [0.08, 12.229, 3.641], [13.307, 11.357, 12.985], [10.806, 8.881, 11.155], [9.38, 2.195, 8.352], [9.068, 1.136, 11.607], [12.431, 0.463, 6.529], [7.577, 3.508, 3.716], [0.584, 10.804, 7.222], [1.672, 7.129, 1.845], [4.457, 2.11, 5.452], [5.397, 6.091, 1.756], [5.151, 10.875, 11.122], [1.622, 6.08, 6.82], [2.588, 0.483, 7.925], [2.277, 3.522, 2.94], [11.241, 13.328, 0.693], [0.188, 6.652, 10.183], [9.085, 12.988, 5.451], [7.542, 8.471, 9.4], [5.371, 6.551, 11.674], [12.743, 5.074, 3.85], [9.538, 10.388, 3.071], [3.143, 10.036, 0.327], [6.448, 12.599, 2.966], [11.907, 3.614, 0.499], [13.021, 13.257, 10.036], [4.146, 8.012, 8.691], [9.32, 0.731, 1.806], [8.148, 5.525, 7.126], [11.808, 4.67, 7.129], [9.722, 11.37, 8.348], [5.848, 0.949, 9.54], [10.962, 7.954, 7.812], [4.346, 3.02, 13.179], [5.751, 8.73, 4.283], [10.11, 5.228, 10.396], [9.13, 6.908, 4.021], [8.595, 11.065, 12.711], [11.473, 7.318, 1.052]], "Si": [[11.405, 7.083, 9.865], [9.829, 4.413, 8.266], [9.697, 9.296, 9.19], [12.992, 7.023, 2.741], [0.505, 12.956, 7.985], [8.723, 12.433, 3.229]]}}, "run_times": ["a learned potential's quench at 0.5 K/ps in LAMMPS, 4 melts to a run, 4 runs (400 atoms): 5,688 to 6,184 s each on 4 vCPUs (AMD EPYC).", "a learned potential's quench of 6 small cells in LAMMPS (78 atoms): 211 s on 4 vCPUs (AMD EPYC).", "r²SCAN-D3 relaxation, 6 runs (78 to 83 atoms): 204 to 625 s each on 16 vCPUs (AMD EPYC).", "r²SCAN-D3 single point, 6 runs (78 to 83 atoms): 16 to 50 s each on 16 vCPUs (AMD EPYC, Intel Xeon).", "HSE06 single point, 6 runs (78 to 83 atoms): 30 to 94 s each on 16 vCPUs (AMD EPYC, Intel Xeon)."]}